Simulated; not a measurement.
{"property": "binding of a point defect to a dislocation", "host": "Rh", "host_structure": "fcc", "dislocation": "1/2⟨110⟩ edge dislocation", "burgers_vector": "1/2⟨110⟩, 2.67 Å long", "line": "⟨112⟩", "glide_plane": "{111}", "defect": "Ru in place of Rh", "series": ["Substitutes for Rh, and its vacancy, at the 1/2⟨110⟩ edge dislocation in Rh, by defect", "Ru in place of Rh at the dislocations of Rh, by dislocation", "Substitutional Ru at the 1/2⟨110⟩ edge dislocation in fcc elements, by host"], "definition": "The defect's energy in the perfect crystal less that at its best place found at the core, each over the same cell without it, so that a positive value means attraction. The defect is defined by the atoms added and removed, and may take any shape.", "cell": "A periodic cell of 744 atoms, 9.3 Å long along the line, has two straight dislocations of opposite sign. Each lies 24 Å from the nearest other, and the cell was strained to cancel its mean normal stresses across the line, which leaves shear stresses of up to 1.4 GPa. Like dislocations repeat every 42 Å on a glide plane, which makes a split or spread core narrower than a lone one. One dislocation takes the defect.", "method": "Plane-wave PAW DFT in our DFT code, at 0 K, with no vibrations or spin–orbit coupling. Every run has a cutoff of 330 eV (the middle of its fade, and below the program's default for many elements), with our DFT code's larger frozen core for Rh, and Gaussian smearing of 0.25 eV. PBEsol relaxed the structures, at its own lattice. The values in r²SCAN and RPBE are single points on those, scaled to each one's own volume. Each supercell's energy follows our DFT code's search for lower electronic states, magnetic ones included. The reference is a perfect supercell of 288 atoms with the same length along the line. Forces are under 0.02 eV/Å, with the atoms over 11 Å across the line from the defect held, on a 1×1×2 k-mesh that is shifted by a quarter step. Half-shifted meshes of 2×2×7 and 3×3×7 in the two cells, run from the same moments with no new search, change PBEsol's binding by -0.02 eV, which is added to each method's value. They also decide between places within 0.08 eV.", "search": "At the core the learned potential PET-MAD made 47 relaxations, from unlike sites and from random leaps. DFT relaxed 6 structures: the lowest of those and some sites picked for their strain or bonding. The perfect crystal was searched likewise, with 1 in DFT.", "known_errors": "This kind of calculation narrowly missed its check against measurements. r²SCAN gave 9 of 13 bindings within a factor of 1.5 (median error 18%), while H in Al, N in Fe, O in Ta and Ag in Al were 36 to 70% too weak. Differences between like cases had 13 of 16 signs right, but a median error of 53%, where 50% was allowed. That covers only the hosts Al, Fe, Ni, Cu, Ag, Ta and W. In a test with embedded-atom potentials, this cell bound a vacancy 16% more strongly in Al and 26% more strongly in Cu than a cell over twice as wide. In 5 DFT repeats, a line at least half as long again changed the binding by 0.015 eV (3%) on average. In 11 random cases, a search twice as wide and from another seed changed none by over 0.03 eV (3%). On nine bindings in Al, Cu, Mo and W, eight of them in smaller cells, r²SCAN in VASP differed by 0.012 eV (2%) on average, and by at most 0.035 eV (9%). On 27 in Al, Nb and Ta it differed by 0.029 eV (4%) on average, and most for Fe, whose moments differed too: by 0.12 eV (14%) in Ta, and by 0.23 eV in Nb, where our DFT code found no binding. In 58 tests of r²SCAN, PBEsol and RPBE on small cells, these settings gave forces within 0.5% of those at 600 eV with the default cores.", "doubts": ["Some of these results are doubtful; see the notes after them."], "binding_energy_eV": {"PBEsol": 0.02, "r²SCAN": 0.02, "RPBE": 0.02}, "agreement": "At least one is within 0.03 eV of zero, so the sign is unsure. They span 0.00 eV, or 0% of their mean size.", "by_place": {"about": "PBEsol's binding at each unlike place that it relaxed, on the relaxations' mesh, plus the finer meshes' change of the best place's binding. So the other rows can be 0.1 eV off.", "columns": ["x from the core's middle (Å)", "y", "the clean site's volume (% over the crystal's)", "nearest atoms", "binding (eV)"], "rows": [[-3.7, -3.1, -3.2, "12 Rh at 2.56–2.68 Å", 0.02], [0.2, -0.9, -1.9, "12 Rh at 2.55–2.77 Å", 0.0], [18.4, -0.3, 0.0, "12 Rh at 2.65–2.67 Å", 0.0, "between the dislocations"], [1.4, -0.9, -1.9, "12 Rh at 2.53–2.88 Å", -0.01], [-4.9, -0.9, -2.3, "11 Rh at 2.53–2.67 Å", -0.06], [-4.1, 1.3, 7.6, "12 Rh at 2.58–3.02 Å", -0.09]]}, "structures_in_PBEsol": {"about": "Of the main states. Atoms are given in Å from the guest, with z along the line, and at the core y normal to {111}. The crystal's nearest neighbours are 2.67 Å apart. A Löwdin charge depends on its basis, and suits only a comparison of the two places.", "clean_core": {"atoms_unlike_the_crystal's_by_common_neighbour_analysis_in_4.63_ang_of_line": {"hcp": 10, "other": 8}}, "at_the_core": {"ang_from_the_core's_middle": 4.8, "side": "the extra half-plane's (compressed)", "clean_site's_Voronoi_volume_percent_over_the_crystal's": -3.2, "nearest_atoms": "12 Rh at 2.56–2.68 Å", "ang_off_its_site": 0.01, "host_atoms_that_moved_over_0.3_bonds": 0, "Lowdin_charge_e": 0.18, "moment_added_to_the_cell_muB": 0.0, "atoms": ["Ru 0.00 0.00 0.00", "Rh 2.56 -0.03 -0.02", "Rh -2.58 0.08 0.04", "Rh 1.31 2.17 0.68", "Rh 1.28 -0.02 2.29", "Rh -1.29 0.02 -2.28", "Rh -1.23 2.19 0.76", "Rh -1.34 -2.15 -0.74", "Rh 1.28 -0.03 -2.32", "Rh 1.25 -2.21 -0.77", "Rh -1.29 0.03 2.32", "Rh -0.04 -2.18 1.55", "Rh 0.03 2.16 -1.59", "Rh -2.50 2.27 -1.51", "Rh 2.55 -2.23 1.54", "Rh 0.04 2.18 3.04", "Rh -2.65 -2.11 1.59", "Rh 2.58 2.20 -1.67", "Rh -0.04 -2.20 -3.08"]}, "in_the_perfect_crystal": {"nearest_atoms": "12 Rh at 2.66 Å", "ang_off_its_site": 0.0, "host_atoms_that_moved_over_0.3_bonds": 0, "Lowdin_charge_e": 0.18, "moment_added_to_the_cell_muB": 0.0, "atoms": ["Ru 0.00 0.00 0.00", "Rh 1.33 -2.17 -0.77", "Rh 2.66 0.00 0.00", "Rh 0.00 -2.17 1.54", "Rh 1.33 0.00 2.30", "Rh -1.33 -2.17 -0.77", "Rh -1.33 0.00 2.30", "Rh -1.33 2.17 0.77", "Rh -2.66 0.00 0.00", "Rh -1.33 0.00 -2.30", "Rh 1.33 0.00 -2.30", "Rh 1.33 2.17 0.77", "Rh 0.00 2.17 -1.54", "Rh 2.68 -2.18 1.55", "Rh -2.68 2.18 -1.55", "Rh -2.68 -2.18 1.55", "Rh 2.68 2.19 -1.55", "Rh 0.00 -2.18 -3.09", "Rh 0.00 2.18 3.09"]}}, "notes_on_the_results": {"doubts": ["The defect is hardly bound or is repelled, so the value is only that of the best place tried, 5 Å from the core's middle, and would tend to zero farther out."]}, "run_times": ["PBEsol relaxation of the host alone in the dipole's cell, with a search for lower electronic states, in our DFT code (744 atoms): 226 s on one H200.", "a search of a defect's sites and shapes, with the learned potential PET-MAD, 2 runs (288 to 744 atoms): 115 to 168 s each on 16 vCPUs (AMD EPYC).", "PBEsol relaxation of the defect in the dipole's cell, with a search for lower electronic states, in our DFT code, 5 runs (744 atoms): 215 to 232 s each on one H100.", "PBEsol relaxation of the defect in the dipole's cell, with a search for lower electronic states, in our DFT code (744 atoms): 202 s on one H200.", "PBEsol single point of the host alone in the dipole's cell, on a finer mesh, in our DFT code (744 atoms): 194 s on one H200.", "PBEsol single point of the defect in the dipole's cell, on a finer mesh, in our DFT code, which lacked memory, which ended unfinished, 3 runs: 5 s each on 32 vCPUs (Intel Xeon).", "PBEsol single point of the host alone in the dipole's cell, on a finer mesh, in our DFT code (744 atoms): 136 s on one H100.", "PBEsol single point of the defect in the dipole's cell, on a finer mesh, in our DFT code, 3 runs (744 atoms): 101 to 116 s each on one H200.", "r²SCAN single point of the defect in the dipole's cell, with a search for lower electronic states, in our DFT code (744 atoms): 347 s on one H200.", "r²SCAN single point of the host alone in the dipole's cell, with a search for lower electronic states, in our DFT code (744 atoms): 344 s on one H200.", "RPBE single point of the defect in the dipole's cell, with a search for lower electronic states, in our DFT code (744 atoms): 211 s on one H200.", "RPBE single point of the host alone in the dipole's cell, with a search for lower electronic states, in our DFT code (744 atoms): 210 s on one H200.", "PBEsol relaxation of the host alone in the perfect supercell, with a search for lower electronic states, in our DFT code (288 atoms): 783 s on 16 vCPUs (AMD EPYC).", "PBEsol relaxation of the defect in the perfect supercell, with a search for lower electronic states, in our DFT code (288 atoms): 1,209 s on 16 vCPUs (AMD EPYC).", "PBEsol single point of the host alone in the perfect supercell, on a finer mesh, in our DFT code (288 atoms): 35 s on one H200.", "PBEsol single point of the defect in the perfect supercell, on a finer mesh, in our DFT code (288 atoms): 28 s on one H200.", "r²SCAN single point of the defect in the perfect supercell, with a search for lower electronic states, in our DFT code (288 atoms): 2,069 s on 16 vCPUs (AMD EPYC).", "r²SCAN single point of the host alone in the perfect supercell, with a search for lower electronic states, in our DFT code (288 atoms): 1,391 s on 16 vCPUs (AMD EPYC).", "RPBE single point of the defect in the perfect supercell, with a search for lower electronic states, in our DFT code (288 atoms): 1,241 s on 16 vCPUs (AMD EPYC).", "RPBE single point of the host alone in the perfect supercell, with a search for lower electronic states, in our DFT code (288 atoms): 789 s on 16 vCPUs (AMD EPYC)."]}